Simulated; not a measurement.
{"subject": "a clean grain boundary", "material": "CoSi2 (fluorite)", "boundary": "Σ3 (22-1)/(001)[1-10] asymmetric tilt boundary", "method": "Plane-wave PAW DFT in our DFT code, at 0 K, without vibrations or spin–orbit coupling. The cell is a periodic bicrystal of 99 atoms, with two equivalent boundaries about 15 Å apart. r²SCAN relaxed its atoms (to 0.01 eV/Å, from a shaken start in place of the program's test for saddles) and its third vector, with the other two held at r²SCAN's bulk lattice. The boundary's energy is the bicrystal's excess over the perfect crystal, on the same k-points in the plane. The work of separation is the energy to part one boundary into two faces in the same repeat, so it has no plastic work and no larger reconstruction. The faces are as the cut leaves them, and may keep part of the boundary. They may also be rough, or rebuild within that repeat as they relax. r²SCAN relaxed the faces on a coarser mesh, and their energy is on the bicrystal's. The values in PBEsol and RPBE are single points on r²SCAN's structures, scaled evenly to each method's own bulk volume. The bicrystal's mesh has 80 k-points, a Gaussian smearing of 0.15 eV is extrapolated to none, and the smooth cutoff's middle is 510 eV in r²SCAN, 450 eV in PBEsol and 450 eV in RPBE. The search for lower electronic states was on for these energies.", "search": "Potentials only proposed the structures. 3,896 trials, many with annealing, varied the grains' slide and the boundary's number of atoms, in repeats of up to 2 coincidence cells, at the crystal's own composition. Most ran on the learned potential NEP89, and the learned potential PET-MAD ranked the best. The first two searches, which were independent, did not end on the same energy. r²SCAN relaxed 6 candidates, and this is the lowest that ended soundly, or the simplest within 0.003 J/m² plus 0.7% of it. The cut is the weakest that the potential found in 693 trials, in the boundary's own repeat and a larger one. It tried flat and wavy cuts, and others from annealing which side each atom goes to, on a fitted count of broken bonds.", "lab_check": "Our energies of conducting compounds' boundaries have no lab check, as we found no usable measurement.", "our_tests": "These are of samples from all our crystals. Of 62 boundaries searched again, about three times as long and from other seeds, 4 fell by 3 to 5% in energy and no other by over 1%. In 30, grains 1.7 times as thick changed the energy by 1.3% on average (at most 6.5%), and the excess volume by 0.03 Å (10% of its mean). Relaxing 13 again, with no symmetry and the program's own tolerances and test for saddles, left 12 within 0.5%, while one grain of the other transformed. On six, VASP's r²SCAN was within 3% of our DFT code's in the work of separation, and in the energy within 4%, or 0.003 J/m² for a twin of 0.02.", "doubts": ["Its work of separation is an upper bound, as a larger repeat or a further search may find a weaker cut.", "Some of these results are doubtful; see the notes after them."], "geometry": {"disorientation_deg": 60, "lower_grain's_directions": {"x": "[1-10]", "y": "[-1-1-4]"}, "r²SCAN_lattice_constants_A": [5.316, 5.316, 5.316], "in_series": ["the misorientation of the (111) twin, on other planes through [1-10], at 54.7° (the plane's inclination to (111))"]}, "boundary_energy_J_m2": {"r²SCAN": 0.881, "PBEsol": 0.806, "RPBE": 0.751}, "work_of_separation_J_m2": {"r²SCAN": 3.38, "PBEsol": 3.51, "RPBE": 2.63}, "agreement": "The methods agree on the sign of the boundary's energy, and span 15% of r²SCAN's value. The methods agree on the sign of the work of separation, and span 26% of r²SCAN's value.", "r²SCAN_plain_faces": {"about": "r²SCAN relaxed the perfect crystal's slab, 14 Å thick or more and in its smallest repeat, at the flat cut on this plane that the potential found weakest. Where the grains' planes differ, it's the mean of their two slabs. They weren't rebuilt, and here lie well above the faces that the boundary's own cut leaves. The work to those faces is the work of that cleaving less the boundary's energy.", "work_of_cleaving_the_perfect_crystal_J_m2": 4.72, "work_of_separation_to_those_faces_J_m2": 3.83}, "r²SCAN_form": {"about": "A bond joins unlike atoms within 2.88 Å, so any between like atoms go uncounted. An atom is disturbed if its nearest shells, of twelve or more atoms, lie, as a root mean square, over a tenth of the shortest bond from their places in either grain. A hole's radius is the distance from its middle to the nearest nucleus. Counts are for one boundary.", "excess_volume_A3_per_A2": 0.11, "repeat_in_coincidence_cells": 1, "repeat's_area_A2": 42.4, "the_boundary's_plane_is": "no mirror or glide plane", "disturbed_atoms_per_nm2": 59.0, "net_bonds_missing_per_nm2": 4.7, "bonds_cut_in_separation_per_nm2": 18.9, "shortest_distances_A": {"bicrystal": {"Co–Co": 2.63, "Co–Si": 2.15, "Si–Si": 2.53}, "bulk": {"Co–Co": 3.76, "Co–Si": 2.3, "Si–Si": 2.66}}, "roomiest_hole's_radius_A": {"bicrystal": 2.31, "bulk": 2.3}}, "r²SCAN_sites": {"about": "The 12 most disturbed of the boundary's unlike sites, and then the bulk's.", "columns": ["element", "height_over_the_boundary_A", "in_each_repeat", "bonds", "shortest_bond_A", "mean_bond_A", "voronoi_volume_A3", "bader_charge_e"], "rows": [["Co", 1.09, 1, 8, 2.22, 2.37, 10.8, -0.64], ["Co", -1.7, 1, 8, 2.28, 2.38, 10.9, -0.58], ["Si", -0.38, 1, 2, 2.15, 2.15, 16.2, 0.38], ["Si", -0.3, 1, 5, 2.32, 2.34, 13.2, 0.47], ["Si", 0.56, 1, 3, 2.24, 2.29, 14.3, 0.37], ["Si", -0.42, 1, 3, 2.28, 2.29, 14.4, 0.42], ["Si", -2.42, 1, 5, 2.2, 2.29, 12.0, 0.63], ["Si", 2.45, 1, 3, 2.15, 2.21, 14.4, 0.51], ["Si", 2.59, 1, 5, 2.2, 2.3, 12.0, 0.64], ["Co", 1.09, 1, 7, 2.2, 2.3, 11.4, -1.04], ["Co", -3.5, 1, 7, 2.2, 2.3, 11.3, -1.07], ["Si", -3.11, 1, 4, 2.23, 2.29, 14.3, 0.43], ["Co", "bulk", null, 8, 2.3, 2.3, 10.6, -1.16], ["Si", "bulk", null, 4, 2.3, 2.3, 13.5, 0.58]]}, "r²SCAN_other_forms": [{"repeat_in_coincidence_cells": 1, "boundary_energy_J_m2": 1.021, "excess_volume_A3_per_A2": 0.19}, {"repeat_in_coincidence_cells": 1, "boundary_energy_J_m2": 1.033, "excess_volume_A3_per_A2": 0.18}], "r²SCAN_structure": {"about": "The relaxed bicrystal, in Cartesian Å. One boundary lies at z = 14.72, and the other at about 1.", "cell": [[3.759, 0.0, 0.0], [0.0, 11.276, 0.0], [-1.879, 2.109, 29.447]], "atoms": ["Si 1.88 1.30 0.12", "Si 1.88 7.49 0.92", "Si 0.00 9.41 0.97", "Si 1.88 3.77 1.06", "Si 0.00 5.62 1.10", "Si 0.00 0.61 1.88", "Co 1.88 1.98 2.26", "Co 0.00 7.51 2.38", "Si 0.00 3.19 2.80", "Si 1.88 8.85 3.10", "Co 0.00 10.03 3.21", "Si 1.88 11.35 3.68", "Si 0.00 5.67 3.79", "Co 1.88 6.94 4.18", "Si 1.88 2.51 4.58", "Si 0.00 8.19 4.74", "Co 0.00 3.77 4.96", "Si 1.88 5.03 5.49", "Si 0.00 10.65 5.49", "Co 1.88 0.63 5.88", "Si 0.00 1.89 6.32", "Si 1.88 7.52 6.42", "Co 0.00 8.78 6.88", "Si 0.00 4.38 7.21", "Si 1.88 10.05 7.27", "Co 1.88 5.64 7.70", "Si 1.88 1.22 8.13", "Si 0.00 6.89 8.19", "Co 0.00 2.49 8.52", "Si 1.88 3.76 8.98", "Si 0.00 9.39 9.08", "Co 1.88 10.64 9.52", "Si 0.00 11.90 9.91", "Si 1.88 6.25 9.91", "Co 0.00 7.50 10.44", "Si 0.00 3.09 10.66", "Si 1.88 8.77 10.82", "Co 1.88 4.34 11.22", "Si 0.00 5.60 11.61", "Si 1.88 11.20 11.72", "Co 0.00 1.24 12.19", "Si 1.88 2.43 12.30", "Si 0.00 8.08 12.60", "Co 0.00 3.76 13.02", "Co 1.88 9.30 13.14", "Si 0.00 10.66 13.52", "Si 0.00 5.65 14.30", "Si 1.88 7.51 14.34", "Si 0.00 1.87 14.43", "Si 1.88 3.78 14.48", "Si 1.88 9.98 15.28", "Co 1.88 5.78 15.62", "Co 0.00 11.23 15.81", "Co 1.88 1.93 15.82", "Si 1.88 7.63 17.02", "Si 0.00 5.72 17.04", "Si 1.88 3.89 17.08", "Si 0.00 2.06 17.16", "Si 0.00 9.48 17.18", "Si 1.88 11.60 17.31", "Co 0.00 7.64 18.31", "Co 0.00 3.91 18.41", "Co 0.00 11.35 18.44", "Si 1.88 7.63 19.73", "Si 0.00 5.78 19.73", "Si 1.88 3.88 19.76", "Si 0.00 2.01 19.77", "Si 0.00 9.48 19.80", "Si 1.88 11.39 19.84", "Co 1.88 5.78 21.06", "Co 1.88 9.48 21.09", "Co 1.88 2.00 21.10", "Si 0.00 5.76 22.40", "Si 1.88 3.90 22.40", "Si 0.00 2.01 22.41", "Si 1.88 11.37 22.43", "Si 1.88 7.63 22.44", "Si 0.00 9.49 22.44", "Co 0.00 11.39 23.75", "Co 0.00 3.90 23.76", "Co 0.00 7.61 23.79", "Si 0.00 2.00 25.01", "Si 1.88 3.91 25.05", "Si 1.88 11.37 25.08", "Si 0.00 9.50 25.09", "Si 1.88 7.60 25.12", "Si 0.00 5.76 25.12", "Co 1.88 2.04 26.41", "Co 1.88 9.48 26.44", "Co 1.88 5.74 26.54", "Si 0.00 13.06 27.53", "Si 1.88 3.91 27.67", "Si 1.88 11.32 27.69", "Si 0.00 9.50 27.77", "Si 1.88 7.67 27.80", "Si 0.00 5.76 27.83", "Co 0.00 11.45 29.03", "Co 1.88 2.16 29.04", "Co 0.00 7.60 29.23"]}, "notes_on_the_results": {"doubts": ["So one of another composition may be lower.", "Few or none of the search's random starts led straight to this form, so a lower one may well exist.", "On average its cut runs about 3 Å to one side of the boundary's plane, so one face may keep most or all of the boundary."]}, "run_times": ["search for the boundary's low forms, on the learned potential NEP89 (in LAMMPS) and the learned potential PET-MAD, 6 runs: 904 to 1,261 s each on 16 vCPUs (AMD EPYC, Intel Xeon).", "r²SCAN relaxation of the bulk, in our DFT code (3 atoms): 19 s on 16 vCPUs (AMD EPYC).", "r²SCAN relaxation of one form of the boundary, with single points of it and of the perfect crystal, in our DFT code, 5 runs (81 to 99 atoms): 309 to 448 s each on 16 vCPUs (AMD EPYC).", "r²SCAN relaxation of one form of the boundary, with single points of it and of the perfect crystal, in our DFT code (174 atoms): 658 s on 32 vCPUs (Intel Xeon).", "r²SCAN single points of the bicrystal and the perfect crystal, in our DFT code, 3 runs (81 to 99 atoms): 1,212 to 2,910 s each on 16 vCPUs (AMD EPYC, Intel Xeon).", "search for the weakest cut, on the learned potential PET-MAD, 2 runs (99 to 198 atoms): 55 to 287 s each on 16 vCPUs (AMD EPYC, Intel Xeon).", "r²SCAN relaxation and single point of the cleaved cell, in our DFT code, 2 runs (99 atoms): 904 to 1,655 s each on 32 vCPUs (AMD EPYC).", "search for the weakest cut, by annealing on broken bonds and then on the learned potential PET-MAD, 2 runs (99 to 198 atoms): 159 to 465 s each on 16 vCPUs (Intel Xeon).", "r²SCAN relaxation and single point of the cleaved cell, in our DFT code, 2 runs (48 to 99 atoms): 32 to 52 s each on one H100.", "PBEsol relaxation of the bulk, in our DFT code (3 atoms): 15 s on 16 vCPUs (AMD EPYC).", "PBEsol single points of the bicrystal and the perfect crystal, in our DFT code (99 atoms): 1,536 s on 16 vCPUs (AMD EPYC).", "PBEsol single point of the cleaved cell, in our DFT code (99 atoms): 20 s on one H100.", "RPBE relaxation of the bulk, in our DFT code (3 atoms): 15 s on 16 vCPUs (AMD EPYC).", "RPBE single points of the bicrystal and the perfect crystal, in our DFT code (99 atoms): 1,656 s on 16 vCPUs (AMD EPYC).", "RPBE single point of the cleaved cell, in our DFT code (99 atoms): 26 s on one H100.", "search for the perfect crystal's weakest flat cut, on the learned potential PET-MAD (48 atoms): 33 s on 8 vCPUs (AMD EPYC).", "r²SCAN relaxation and single point of the cleaved cell, in our DFT code (18 atoms): 245 s on 8 vCPUs (AMD EPYC)."]}